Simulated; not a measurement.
{"title": "S (adatom) + As (top layer) → S (top layer) + As (adatom), on Si(001)-2×1, with its top layer of As", "sort": "incorporation of an adatom", "process": "epitaxy on Si from the vapour, or its doping, pretreatment or contamination", "equation": "S (adatom) + As (top layer) → S (top layer) + As (adatom)", "surface": "Si(001)-2×1, with its top layer of As: rows of dimers, eight to a cell. It is clean.", "series": [{"series": "incorporation of an adatom, as the dopant changes (crystal: Si; face: (001)-2×1; cover: none; top layers: with its top layer of As)", "what_changes": "the dopant", "here": "S"}, {"series": "incorporation of an adatom, as the top layers change (dopant: S; crystal: Si; face: (001)-2×1; cover: none)", "what_changes": "the top layers", "here": "with its top layer of As"}], "method": {"slab": "The slab has 7 atomic layers, and was built at the bulk's r²SCAN+rVV10 lattice constants. Its lowest two layers are held, as is the underside's ending of H. The top's reconstruction and cover were chosen, and weren't tested against others. For this record DFT relaxed all but the 64 held atoms of the slab's 145 (Si₉₆As₁₆H₃₂S), in a periodic cell of 15.37 by 15.37 Å at 90° (2.36 nm²) that is 22.5 Å high.", "dft": "Plane-wave PAW DFT in our DFT code, with a cutoff of 510 eV (around which the plane waves fade out), the single k-point (0.25, 0.25), Gaussian smearing of 0.02 eV and a dipole correction. Structures were converged on r²SCAN+rVV10's own forces, to 0.03 eV/Å unless a doubt says otherwise, by our optimiser, in which a learned potential only chooses the next point. Each energy is then a single point with a search for lower electronic states, magnetic ones included. The values in HSE06-D3(BJ), rev-vdW-DF2, RPBE and ωB97M-V are such single points on r²SCAN+rVV10's structures, and not those methods' own minima or saddles. RPBE has no dispersion term, so can put a state that dispersion binds, as it does a large adsorbed molecule, far too high.", "search": "Where a state's sites or forms were searched, that was done with the potential PET-MAD (PET-MAD-S 1.6, learned from r²SCAN without spin), with D3(BJ) added. DFT relaxed the lowest few, and its lowest is given, passing over any that were seen to have split or swapped atoms. A lower form may exist. Further starts, with the atom inside an opened dimer, were built by rule."}, "known_errors": ["This sort of energy hasn't been checked against measurements.", "On our structures, mostly of non-metals, VASP's single points repeated 133 of r²SCAN+rVV10's barriers to 0.008 eV on average (1% of their mean size), and 159 reaction energies to 0.012 eV (1%). A finer k-mesh moved such values by under 0.01 eV on average (under 1%), and by 0.17 eV at most.", "Energies are electronic ones, extrapolated to no smearing, with no zero-point, thermal or entropy terms and no spin–orbit coupling. They hold for this slab and coverage, and the slab's size wasn't varied for this case."], "doubts": ["Some of these results are doubtful; see the notes after them."], "values": [{"quantity": "incorporation energy", "definition": "The change in energy as an adatom of S and one As atom of the top layer swap roles, which is negative where that is favoured. Each adatom is in the lowest place that was found near the site, other than those in which it enters the lattice, which can be lower, and apart from any that only this narrow cell allows. No path between the two was calculated.", "eV": {"r²SCAN+rVV10": 0.61, "HSE06-D3(BJ)": 0.66, "rev-vdW-DF2": 0.5, "RPBE": 0.55, "ωB97M-V": 0.74}, "agreement": "The slab's 4 methods with dispersion agree on the sign, and span 0.24 eV, or 39% of r²SCAN+rVV10's value. RPBE, without dispersion, has the same sign as r²SCAN+rVV10."}], "states": {"about": "All of these are r²SCAN+rVV10's, unless a key names another method. An atom's number is its place in the cell, and a bonded neighbour is any atom within about 1.3 times the sum of the covalent radii, which at a saddle can be a mere contact. Bader's charges are left out where their basins were doubtful, and on a slab with covalent bonds between like atoms, where their signs can mislead. Löwdin's are on another scale, and are too positive by the electrons that their orbitals miss, as their mean shows. A slab's gap and edges are those of the whole thin slab at its k-points, surface states and underside included, so they aren't the material's own. Those points omit Γ, so they can overstate even the slab's gap, and serve only to compare states. The dipole is the whole cell's, and is positive where its positive end is on top.", "each": [{"state": "S as an adatom", "formula": "Si₉₆As₁₆H₃₂S", "forms_relaxed_by_dft": 7, "bonded_neighbours_Å": {"S145": "As11 2.26, As12 2.26", "As11": "S145 2.26, Si27 2.43, Si23 2.43"}, "loewdin_charges_e": {"S145": -0.19, "As11": 0.07, "mean of all atoms": 0.04}, "gap_eV": {"r²SCAN+rVV10": 1.84, "HSE06-D3(BJ)": 2.26}, "band_edges_from_the_vacuum_eV": {"r²SCAN+rVV10": {"highest_filled": -5.94, "lowest_empty": -4.1}, "HSE06-D3(BJ)": {"highest_filled": -6.16, "lowest_empty": -3.9}}, "dipole_e_Å": -0.74, "positions_Å": "As11 7.63 7.69 15.20; As12 11.58 7.69 15.20; Si23 7.79 5.75 13.75; Si27 7.79 9.63 13.75; S145 9.61 7.69 16.30"}, {"state": "S in the top layer, and the As atom that it displaced as an adatom nearby", "formula": "Si₉₆As₁₆H₃₂S", "forms_relaxed_by_dft": 9, "bonded_neighbours_Å": {"As145": "Si25 2.39, As9 2.48, As12 2.61", "S11": "Si23 2.22, Si27 2.22"}, "loewdin_charges_e": {"As145": 0.02, "S11": -0.31, "mean of all atoms": 0.04}, "gap_eV": {"r²SCAN+rVV10": 1.79, "HSE06-D3(BJ)": 2.23}, "band_edges_from_the_vacuum_eV": {"r²SCAN+rVV10": {"highest_filled": -5.89, "lowest_empty": -4.1}, "HSE06-D3(BJ)": {"highest_filled": -6.1, "lowest_empty": -3.87}}, "dipole_e_Å": -0.67, "positions_Å": "As9 16.22 6.88 15.66; S11 7.84 7.70 14.99; As12 11.97 7.77 15.20; Si23 7.83 5.86 13.74; Si25 15.29 9.82 13.74; Si27 7.77 9.53 13.74; As145 14.41 8.58 15.59"}]}, "notes_on_the_results": {"doubts": ["As DFT relaxed the state “S in the top layer, and the As atom that it displaced as an adatom nearby”, As9–Si25 parted.", "The slab is bonded otherwise in the state “S in the top layer, and the As atom that it displaced as an adatom nearby” than in “S as an adatom” (As9–Si25 parted), so the energy between them includes that rebuilding."]}, "run_times": ["relaxations with the learned potential PET-MAD and D3(BJ), 2 runs (145 atoms): 133 to 625 s each on 8 vCPUs (AMD EPYC, Intel Xeon).", "r²SCAN+rVV10 relaxation in our DFT code, with the learned potential PET-MAD choosing the steps, 18 runs (145 atoms): 70 to 498 s each on 16 vCPUs (AMD EPYC, Intel Xeon).", "r²SCAN+rVV10 single point in our DFT code, with a search for lower electronic states, 18 runs (145 atoms): 94 to 1,155 s each on 16 vCPUs (AMD EPYC, Intel Xeon).", "rev-vdW-DF2 single point in our DFT code, with a search for lower electronic states, 2 runs (145 atoms): 89 to 207 s each on 16 vCPUs (AMD EPYC, Intel Xeon).", "RPBE single point in our DFT code, with a search for lower electronic states, 2 runs (145 atoms): 78 to 94 s each on 16 vCPUs (AMD EPYC, Intel Xeon).", "HSE06-D3(BJ) single point in our DFT code, with a search for lower electronic states, 2 runs (145 atoms): 23 s each on one H100.", "ωB97M-V single point in our DFT code, with a search for lower electronic states, 2 runs (145 atoms): 74 to 86 s each on one H100."]}